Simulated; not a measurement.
{"material": "Fm-3m SrTe(100) on C2/c Y₂MoO₆(100)", "family": "junctions of semiconductors and insulators", "design": {"substrate": "Y2MoO6", "film": "SrTe", "fit": 1}, "method": "One abrupt interface between two stoichiometric slabs in vacuum, at 0 K, with the film strained to the substrate. Indices are on the axes of each space group's standard setting. Each crystal was relaxed beforehand in r²SCAN+rVV10 in VASP. The learned potential PET-MAD ranked its faces and endings, and with D3 chose the arrangement, and but for magnetic metals and some other magnets set the film's thinning and inner displacements and each slab's far face, which DFT holds as they are. r²SCAN+rVV10 in our DFT code (PAW, 480 eV, dipole correction) relaxed up to 6 Å on each side of the interface, and the same atoms of each slab alone, for up to three pairs of endings. The values are those of the pair with the highest work of separation less the cost of its two cuts, which is the potential's less what the bare slabs gain in DFT. Band edges are those of the unstrained bulk crystals in HSE06, plus any spin–orbit shift from r²SCAN in VASP, lined up by the atoms' potentials in each slab's middle, and followed to the interface along any field there.", "check_against_measurements": {"summary": "The valence offsets were compared with published measurements on 103 pairs, whatever face was measured, and the conduction offsets on 40, many of them derived from measured gaps. They were 0.91 and 0.93 eV off (root mean square). Half of the valence offsets were within 0.38 eV, but 19 missed by over 1 eV, and the worst by 3.9 eV. Sorted afterwards, those with a face that is said to be made neutral by a partly filled plane, or with a warning of a field, did no better than predicting no change, and those with a gap of over 6 eV were about 1.2 eV off. The work and the dipole are unchecked. About a fifth of the library was added after this comparison: most of its magnets, ordered alloys and semimetals, every crystal of over 24 atoms, and those with Pr, Nd or a noble gas.", "properties": {"valence offset": {"bar": "missed, with a mean error in a change of 0.92 eV, against a bar of 0.35 and 1.76 for predicting no change", "least_change_taken_as_resolved": "0.95 eV"}, "conduction offset": {"bar": "missed, with a mean error in a change of 0.70 eV, against a bar of 0.35 and 1.42 for predicting no change", "least_change_taken_as_resolved": "0.95 eV"}}}, "known_limit": "Our DFT code often warns that a k-mesh, which is shifted off Γ, lacks the crystal's symmetry. For 107 bulk crystals with that warning, the HSE06 gaps were within 0.1 eV of VASP's. Its effect on the slabs is untested.", "warnings": ["Only those faces of Y₂MoO₆ that have small cells were tried, so it may have one of lower energy.", "Nothing tests how far the two crystals would react in time, or whether this interface could be grown. Other faces, endings or oxygen contents can give very different values."], "substrate": {"formula": "Y2MoO6", "space_group": "C2/c", "lattice_lengths_A": [16.307, 10.98, 5.335], "face": "(100)", "cells_in_the_ending": 1, "outer_planes_before_relaxing": "O₄, Y₂Mo₂ at 1.1 Å, O₄ at 2.1 Å, O₄ at 2.5 Å", "on_the_relaxed_bare_face": "each element's outermost atom lies at a depth of 0.0 Å for O, 1.1 Å for Mo and 1.3 Å for Y", "hse06_gap_eV": 3.33, "r2scan_rvv10_gap_without_spin_orbit_coupling_eV": 2.3, "spin_orbit_coupling_included": true, "bare_ionisation_energy_eV": 6.96, "bare_electron_affinity_eV": 3.63}, "film": {"formula": "SrTe", "space_group": "Fm-3m", "lattice_lengths_A": [6.679, 6.679, 6.679], "face": "(100)", "cells_in_the_ending": 1, "outer_planes_before_relaxing": "SrTe, SrTe at 3.3 Å", "on_the_relaxed_bare_face": "each element's outermost atom lies at a depth of 0.0 Å for Te and 0.1 Å for Sr", "note": "The lattice lengths are the unstrained crystal's, and the bare levels the strained film's.", "hse06_gap_eV": 2.2, "r2scan_rvv10_gap_without_spin_orbit_coupling_eV": 2.1, "spin_orbit_coupling_included": true, "bare_ionisation_energy_eV": 4.68, "bare_electron_affinity_eV": 2.48}, "fit": "5 cells of SrTe(100) on 2 of Y₂MoO₆(100), with [031] along [001], in 117.2 Å² and 276 atoms; the film is strained by +4.0% and +1.0% in the plane and −0.6% along its normal", "values": {"valence_offset_eV": 2.11, "conduction_offset_eV": 0.97, "work_of_separation_J_per_m2": 0.89, "shortest_distance_across_A": 2.43, "interface_dipole_eV": -0.18, "alignment": "staggered (type II), with the lower conduction edge in Y₂MoO₆ and the higher valence edge in SrTe"}, "standard_errors": {}, "definitions": {"valence_offset_eV": "The film's valence edge less the substrate's.", "conduction_offset_eV": "The film's conduction edge less the substrate's.", "work_of_separation_J_per_m2": "The energy to part the interface into two relaxed slabs, with the film still strained.", "shortest_distance_across_A": "The shortest distance between an atom of the substrate and one of the film.", "interface_dipole_eV": "How far joining raises the film's levels against the substrate's, from where a common vacuum level puts them."}, "search": ["the learned potential PET-MAD, with D3's dispersion, relaxed 32 placings, and has a work of separation of 0.95 J/m² for this one", "Y₂MoO₆ ends, before relaxing and in one cell of its face, in O₄, Y₂Mo₂ at 1.1 Å, O₄ at 2.1 Å, O₄ at 2.5 Å", "SrTe ends, before relaxing and in one cell of its face, in SrTe, SrTe at 3.3 Å"], "other_endings": [], "bonding": "shortest distance across 2.43 Å (Sr–O, the film's atom first); contacts within 1.17 times their covalent radii and 0.7 Å of both atoms' shortest: Sr–O 5.1 per nm² at 2.43–2.58 Å, Te–Y 3.4 per nm² at 3.23–3.57 Å, Sr–Y 0.9 per nm² at 4.19 Å", "structure": {"cell_A": [[10.67, 0.0, 0.0], [0.0, 10.98, 0.0], [0.0, 0.0, 56.0]], "symbols": "O O O O Y Y Mo Mo O O O O O O O O Y Y Y Y O O O O O O O O Mo Mo Y Y O O O O O O O O Y Y Mo Mo O O O O O O O O Y Y Y Y O O O O O O O O Mo Mo Y Y O O O O O O O O Y Y Mo Mo O O O O O O O O Y Y Y Y O O O O O O O O Mo Mo Y Y O O O O O O O O Y Y Mo Mo O O O O O O O O Y Y Y Y O O O O O O O O Mo Mo Y Y O O O O O O O O Y Y Mo Mo O O O O O O O O Y Y Y Y O O O O O O O O Mo Mo Y Y O O O O O O O O Y Y Mo Mo O O O O O O O O Y Y Y Y O O O O O O O O Mo Mo Y Y O O O O Sr Te Sr Te Sr Te Sr Te Sr Te Sr Te Sr Te Sr Te Sr Te Sr Te Sr Te Sr Te Sr Te Sr Te Sr Te Sr Te Sr Te Sr Te Sr Te Sr Te Sr Te Sr Te Sr Te Sr Te Sr Te Sr Te Sr Te Sr Te Sr Te Sr Te", "substrate_atoms": 216, "positions_from_the_learned_potential_A": [[0.94, 5.98, 7.14], [3.6, 5.01, 7.14], [2.69, 8.1, 7.24], [0.02, 2.88, 7.24], [4.08, 9.48, 8.43], [1.41, 1.5, 8.43], [1.72, 6.98, 8.25], [4.39, 4.0, 8.25], [0.35, 7.93, 9.04], [3.02, 3.05, 9.04], [0.26, 10.81, 9.25], [2.93, 0.17, 9.25], [2.49, 5.89, 9.52], [5.16, 5.09, 9.52], [3.06, 8.44, 9.87], [0.4, 2.54, 9.87], [4.23, 1.21, 10.83], [1.56, 9.77, 10.82], [4.27, 6.88, 10.78], [1.6, 4.1, 10.78], [2.84, 2.59, 11.93], [0.17, 8.39, 11.93], [3.38, 5.15, 12.05], [0.71, 5.83, 12.05], [0.27, 0.19, 12.21], [2.94, 10.79, 12.21], [0.08, 3.07, 12.45], [2.74, 7.91, 12.45], [4.01, 3.94, 13.2], [1.34, 7.04, 13.2], [1.73, 1.27, 13.43], [4.4, 9.71, 13.43], [2.78, 3.24, 14.36], [0.12, 7.74, 14.36], [4.83, 4.93, 14.46], [2.16, 6.05, 14.46], [3.52, 0.56, 14.91], [0.85, 10.42, 14.91], [0.23, 2.25, 15.01], [2.89, 8.73, 15.01], [1.28, 4.22, 15.95], [3.95, 6.76, 15.95], [4.33, 1.55, 16.17], [1.67, 9.43, 16.17], [2.94, 2.42, 16.92], [0.27, 8.56, 16.92], [2.73, 5.29, 17.14], [0.07, 5.69, 17.14], [4.98, 0.34, 17.32], [2.31, 10.64, 17.32], [0.18, 2.9, 17.43], [2.85, 8.08, 17.43], [1.45, 6.67, 18.56], [4.12, 4.31, 18.56], [1.45, 1.48, 18.56], [4.12, 9.5, 18.56], [0.05, 8.08, 19.69], [2.72, 2.9, 19.69], [0.59, 10.64, 19.8], [3.26, 0.34, 19.8], [2.83, 5.69, 19.98], [0.16, 5.29, 19.98], [2.63, 8.56, 20.19], [5.3, 2.42, 20.19], [1.23, 9.43, 20.95], [3.9, 1.55, 20.95], [4.28, 6.76, 21.17], [1.61, 4.22, 21.17], [0.0, 8.73, 22.11], [2.67, 2.25, 22.11], [2.04, 10.42, 22.21], [4.71, 0.56, 22.21], [0.74, 6.05, 22.66], [3.4, 4.93, 22.66], [2.78, 7.74, 22.75], [0.11, 3.24, 22.75], [3.83, 9.71, 23.69], [1.17, 1.27, 23.69], [1.55, 7.04, 23.91], [4.22, 3.94, 23.91], [0.15, 7.91, 24.66], [2.82, 3.07, 24.66], [5.29, 10.77, 24.94], [2.61, 0.2, 24.89], [2.21, 5.84, 25.06], [4.88, 5.14, 25.07], [2.73, 8.39, 25.2], [0.05, 2.58, 25.23], [4.0, 1.2, 26.28], [1.32, 9.76, 26.26], [4.02, 6.91, 26.28], [1.34, 4.04, 26.29], [2.55, 2.57, 27.35], [5.24, 8.4, 27.37], [3.13, 5.11, 27.55], [0.45, 5.83, 27.5], [10.64, 0.12, 27.94], [2.64, 10.84, 27.71], [5.22, 2.96, 27.93], [2.61, 7.91, 28.01], [3.85, 3.9, 28.7], [1.22, 6.95, 28.7], [1.51, 1.39, 28.8], [4.06, 9.61, 28.74], [2.91, 2.88, 29.89], [5.55, 8.29, 29.92], [4.75, 4.77, 29.84], [1.95, 5.92, 29.88], [6.27, 5.98, 7.14], [8.94, 5.01, 7.14], [8.02, 8.1, 7.24], [5.35, 2.88, 7.24], [9.41, 9.48, 8.43], [6.74, 1.5, 8.43], [7.06, 6.98, 8.25], [9.72, 4.0, 8.25], [5.69, 7.93, 9.04], [8.35, 3.05, 9.04], [5.59, 10.81, 9.25], [8.26, 0.17, 9.25], [7.83, 5.89, 9.52], [10.49, 5.09, 9.52], [8.4, 8.44, 9.87], [5.73, 2.54, 9.87], [9.56, 1.21, 10.83], [6.9, 9.77, 10.82], [9.6, 6.88, 10.78], [6.93, 4.1, 10.78], [8.17, 2.59, 11.93], [5.5, 8.39, 11.93], [8.71, 5.15, 12.05], [6.04, 5.83, 12.05], [5.61, 0.19, 12.21], [8.28, 10.79, 12.21], [5.41, 3.07, 12.45], [8.08, 7.91, 12.45], [9.35, 3.94, 13.2], [6.68, 7.04, 13.2], [7.06, 1.27, 13.43], [9.73, 9.71, 13.43], [8.12, 3.24, 14.36], [5.45, 7.74, 14.36], [10.16, 4.93, 14.46], [7.49, 6.05, 14.46], [8.85, 0.56, 14.91], [6.19, 10.42, 14.91], [5.56, 2.25, 15.01], [8.23, 8.73, 15.01], [6.62, 4.22, 15.95], [9.28, 6.76, 15.95], [9.67, 1.55, 16.17], [7.0, 9.43, 16.17], [8.27, 2.42, 16.92], [5.6, 8.56, 16.92], [8.07, 5.29, 17.14], [5.4, 5.69, 17.14], [10.31, 0.34, 17.32], [7.64, 10.64, 17.32], [5.52, 2.9, 17.43], [8.18, 8.08, 17.43], [6.78, 6.67, 18.56], [9.45, 4.31, 18.56], [6.78, 1.48, 18.56], [9.45, 9.5, 18.56], [5.38, 8.08, 19.69], [8.05, 2.9, 19.69], [5.92, 10.64, 19.8], [8.59, 0.34, 19.8], [8.17, 5.69, 19.98], [5.5, 5.29, 19.98], [7.96, 8.56, 20.19], [10.63, 2.42, 20.19], [6.56, 9.43, 20.95], [9.23, 1.55, 20.95], [9.62, 6.76, 21.17], [6.95, 4.22, 21.17], [5.34, 8.73, 22.11], [8.0, 2.25, 22.11], [7.38, 10.42, 22.21], [10.05, 0.56, 22.21], [6.07, 6.05, 22.66], [8.74, 4.93, 22.66], [8.11, 7.74, 22.75], [5.45, 3.24, 22.75], [9.17, 9.71, 23.69], [6.5, 1.27, 23.69], [6.89, 7.04, 23.91], [9.56, 3.94, 23.91], [5.48, 7.89, 24.66], [8.15, 3.09, 24.66], [10.61, 10.78, 24.94], [7.95, 0.21, 24.97], [7.54, 5.84, 25.06], [10.22, 5.15, 25.05], [8.06, 8.41, 25.21], [5.4, 2.58, 25.18], [9.35, 1.18, 26.36], [6.69, 9.82, 26.33], [9.33, 6.92, 26.26], [6.68, 4.05, 26.3], [7.93, 2.58, 27.38], [10.59, 8.35, 27.38], [8.45, 5.13, 27.48], [5.78, 5.93, 27.58], [5.32, 0.18, 27.88], [7.99, 10.81, 27.97], [10.59, 3.06, 28.19], [7.9, 7.96, 28.02], [9.17, 4.08, 28.76], [6.44, 7.17, 28.74], [6.81, 1.46, 28.81], [9.5, 9.45, 28.82], [8.05, 3.25, 29.89], [0.37, 7.98, 29.89], [9.79, 5.27, 29.84], [7.13, 6.13, 29.94], [4.44, 5.99, 48.74], [5.5, 9.28, 48.86], [5.51, 9.29, 45.55], [4.44, 5.99, 45.51], [4.43, 5.99, 42.22], [5.5, 9.29, 42.22], [5.5, 9.29, 38.9], [4.43, 5.99, 38.9], [4.45, 5.99, 35.68], [5.5, 9.33, 35.63], [5.57, 9.04, 32.28], [4.4, 6.06, 32.6], [6.57, 1.6, 48.74], [7.64, 4.89, 48.86], [7.64, 4.9, 45.55], [6.57, 1.6, 45.51], [6.57, 1.6, 42.22], [7.63, 4.89, 42.22], [7.63, 4.89, 38.9], [6.57, 1.6, 38.9], [6.55, 1.61, 35.51], [7.64, 4.87, 35.55], [7.65, 4.79, 31.9], [6.49, 1.38, 32.12], [0.17, 3.79, 48.74], [1.24, 7.09, 48.86], [1.24, 7.09, 45.55], [0.17, 3.79, 45.51], [0.16, 3.8, 42.22], [1.23, 7.09, 42.22], [1.23, 7.09, 38.9], [0.16, 3.8, 38.9], [0.17, 3.83, 35.6], [1.21, 7.15, 35.57], [1.16, 6.88, 32.05], [0.2, 3.6, 32.42], [2.31, 10.38, 48.74], [3.37, 2.69, 48.86], [3.37, 2.7, 45.55], [2.3, 10.38, 45.51], [2.3, 10.38, 42.22], [3.37, 2.7, 42.22], [3.37, 2.7, 38.9], [2.3, 10.38, 38.9], [2.34, 10.36, 35.55], [3.37, 2.62, 35.63], [3.42, 2.92, 32.25], [2.34, 10.52, 31.5], [8.71, 8.18, 48.74], [9.77, 0.5, 48.86], [9.78, 0.5, 45.55], [8.7, 8.19, 45.51], [8.7, 8.19, 42.22], [9.77, 0.5, 42.22], [9.77, 0.5, 38.9], [8.7, 8.19, 38.9], [8.71, 8.16, 35.49], [9.79, 0.48, 35.69], [9.75, 0.6, 32.54], [8.79, 8.47, 32.17]], "relaxed_positions_A": [[0.94, 5.98, 7.14], [3.6, 5.01, 7.14], [2.69, 8.1, 7.24], [0.02, 2.88, 7.24], [4.08, 9.48, 8.43], [1.41, 1.5, 8.43], [1.72, 6.98, 8.25], [4.39, 4.0, 8.25], [0.35, 7.93, 9.04], [3.02, 3.05, 9.04], [0.26, 10.81, 9.25], [2.93, 0.17, 9.25], [2.49, 5.89, 9.52], [5.16, 5.09, 9.52], [3.06, 8.44, 9.87], [0.4, 2.54, 9.87], [4.23, 1.21, 10.83], [1.56, 9.77, 10.82], [4.27, 6.88, 10.78], [1.6, 4.1, 10.78], [2.84, 2.59, 11.93], [0.17, 8.39, 11.93], [3.38, 5.15, 12.05], [0.71, 5.83, 12.05], [0.27, 0.19, 12.21], [2.94, 10.79, 12.21], [0.08, 3.07, 12.45], [2.74, 7.91, 12.45], [4.01, 3.94, 13.2], [1.34, 7.04, 13.2], [1.73, 1.27, 13.43], [4.4, 9.71, 13.43], [2.78, 3.24, 14.36], [0.12, 7.74, 14.36], [4.83, 4.93, 14.46], [2.16, 6.05, 14.46], [3.52, 0.56, 14.91], [0.85, 10.42, 14.91], [0.23, 2.25, 15.01], [2.89, 8.73, 15.01], [1.28, 4.22, 15.95], [3.95, 6.76, 15.95], [4.33, 1.55, 16.17], [1.67, 9.43, 16.17], [2.94, 2.42, 16.92], [0.27, 8.56, 16.92], [2.73, 5.29, 17.14], [0.07, 5.69, 17.14], [4.98, 0.34, 17.32], [2.31, 10.64, 17.32], [0.18, 2.9, 17.43], [2.85, 8.08, 17.43], [1.45, 6.67, 18.56], [4.12, 4.31, 18.56], [1.45, 1.48, 18.56], [4.12, 9.5, 18.56], [0.05, 8.08, 19.69], [2.72, 2.9, 19.69], [0.59, 10.64, 19.8], [3.26, 0.34, 19.8], [2.83, 5.69, 19.98], [0.16, 5.29, 19.98], [2.63, 8.56, 20.19], [5.3, 2.42, 20.19], [1.23, 9.43, 20.95], [3.9, 1.55, 20.95], [4.28, 6.76, 21.17], [1.61, 4.22, 21.17], [0.0, 8.73, 22.11], [2.67, 2.25, 22.11], [2.04, 10.42, 22.21], [4.71, 0.56, 22.21], [0.74, 6.05, 22.66], [3.4, 4.93, 22.66], [2.78, 7.74, 22.75], [0.11, 3.24, 22.75], [3.83, 9.71, 23.69], [1.17, 1.27, 23.69], [1.55, 7.04, 23.91], [4.22, 3.94, 23.91], [0.15, 7.91, 24.65], [2.82, 3.07, 24.65], [5.3, 10.77, 24.92], [2.63, 0.2, 24.88], [2.21, 5.83, 25.04], [4.88, 5.14, 25.05], [2.72, 8.39, 25.18], [0.05, 2.58, 25.21], [4.01, 1.21, 26.29], [1.33, 9.78, 26.29], [4.01, 6.92, 26.29], [1.33, 4.05, 26.3], [2.56, 2.58, 27.35], [5.23, 8.43, 27.35], [3.12, 5.12, 27.49], [0.44, 5.85, 27.45], [10.68, 0.13, 27.92], [2.67, 10.86, 27.71], [5.24, 2.99, 27.91], [2.61, 7.93, 27.98], [3.85, 3.93, 28.68], [1.24, 6.94, 28.67], [1.53, 1.4, 28.82], [4.09, 9.62, 28.74], [2.98, 2.89, 29.89], [5.52, 8.24, 29.89], [4.74, 4.92, 29.73], [1.97, 5.88, 29.83], [6.27, 5.98, 7.14], [8.94, 5.01, 7.14], [8.02, 8.1, 7.24], [5.35, 2.88, 7.24], [9.41, 9.48, 8.43], [6.74, 1.5, 8.43], [7.06, 6.98, 8.25], [9.72, 4.0, 8.25], [5.69, 7.93, 9.04], [8.35, 3.05, 9.04], [5.59, 10.81, 9.25], [8.26, 0.17, 9.25], [7.83, 5.89, 9.52], [10.49, 5.09, 9.52], [8.4, 8.44, 9.87], [5.73, 2.54, 9.87], [9.56, 1.21, 10.83], [6.9, 9.77, 10.82], [9.6, 6.88, 10.78], [6.93, 4.1, 10.78], [8.17, 2.59, 11.93], [5.5, 8.39, 11.93], [8.71, 5.15, 12.05], [6.04, 5.83, 12.05], [5.61, 0.19, 12.21], [8.28, 10.79, 12.21], [5.41, 3.07, 12.45], [8.08, 7.91, 12.45], [9.35, 3.94, 13.2], [6.68, 7.04, 13.2], [7.06, 1.27, 13.43], [9.73, 9.71, 13.43], [8.12, 3.24, 14.36], [5.45, 7.74, 14.36], [10.16, 4.93, 14.46], [7.49, 6.05, 14.46], [8.85, 0.56, 14.91], [6.19, 10.42, 14.91], [5.56, 2.25, 15.01], [8.23, 8.73, 15.01], [6.62, 4.22, 15.95], [9.28, 6.76, 15.95], [9.67, 1.55, 16.17], [7.0, 9.43, 16.17], [8.27, 2.42, 16.92], [5.6, 8.56, 16.92], [8.07, 5.29, 17.14], [5.4, 5.69, 17.14], [10.31, 0.34, 17.32], [7.64, 10.64, 17.32], [5.52, 2.9, 17.43], [8.18, 8.08, 17.43], [6.78, 6.67, 18.56], [9.45, 4.31, 18.56], [6.78, 1.48, 18.56], [9.45, 9.5, 18.56], [5.38, 8.08, 19.69], [8.05, 2.9, 19.69], [5.92, 10.64, 19.8], [8.59, 0.34, 19.8], [8.17, 5.69, 19.98], [5.5, 5.29, 19.98], [7.96, 8.56, 20.19], [10.63, 2.42, 20.19], [6.56, 9.43, 20.95], [9.23, 1.55, 20.95], [9.62, 6.76, 21.17], [6.95, 4.22, 21.17], [5.34, 8.73, 22.11], [8.0, 2.25, 22.11], [7.38, 10.42, 22.21], [10.05, 0.56, 22.21], [6.07, 6.05, 22.66], [8.74, 4.93, 22.66], [8.11, 7.74, 22.75], [5.45, 3.24, 22.75], [9.17, 9.71, 23.69], [6.5, 1.27, 23.69], [6.89, 7.04, 23.91], [9.56, 3.94, 23.91], [5.48, 7.9, 24.64], [8.15, 3.09, 24.64], [10.62, 10.78, 24.93], [7.96, 0.22, 24.95], [7.54, 5.83, 25.04], [10.21, 5.15, 25.04], [8.05, 8.41, 25.19], [5.4, 2.59, 25.16], [9.36, 1.18, 26.36], [6.7, 9.82, 26.34], [9.33, 6.93, 26.28], [6.68, 4.06, 26.31], [7.94, 2.58, 27.35], [10.58, 8.38, 27.35], [8.45, 5.14, 27.45], [5.81, 5.95, 27.5], [5.35, 0.19, 27.84], [8.03, 10.82, 27.93], [10.59, 3.07, 28.14], [7.9, 7.99, 28.02], [9.18, 4.09, 28.74], [6.44, 7.15, 28.73], [6.83, 1.47, 28.8], [9.53, 9.47, 28.84], [8.04, 3.26, 29.85], [0.36, 7.94, 29.86], [9.82, 5.26, 29.82], [7.16, 6.11, 29.89], [4.42, 5.89, 48.73], [5.48, 9.19, 48.85], [5.49, 9.19, 45.53], [4.42, 5.89, 45.49], [4.41, 5.9, 42.2], [5.48, 9.19, 42.2], [5.48, 9.19, 38.88], [4.41, 5.9, 38.88], [4.41, 5.9, 35.66], [5.47, 9.24, 35.58], [5.51, 8.92, 32.29], [4.36, 5.92, 32.55], [6.55, 1.5, 48.73], [7.62, 4.8, 48.85], [7.62, 4.8, 45.53], [6.55, 1.5, 45.49], [6.55, 1.5, 42.2], [7.61, 4.8, 42.2], [7.61, 4.8, 38.88], [6.55, 1.5, 38.88], [6.54, 1.53, 35.53], [7.63, 4.78, 35.48], [7.63, 4.75, 31.89], [6.46, 1.24, 32.01], [0.15, 3.7, 48.73], [1.22, 6.99, 48.85], [1.22, 7.0, 45.53], [0.15, 3.7, 45.49], [0.14, 3.7, 42.2], [1.21, 6.99, 42.2], [1.21, 6.99, 38.88], [0.14, 3.7, 38.88], [0.15, 3.74, 35.58], [1.19, 7.05, 35.51], [1.08, 6.74, 32.02], [0.15, 3.47, 32.35], [2.28, 10.29, 48.73], [3.35, 2.6, 48.85], [3.35, 2.61, 45.53], [2.28, 10.29, 45.49], [2.28, 10.29, 42.2], [3.34, 2.6, 42.2], [3.34, 2.6, 38.88], [2.28, 10.29, 38.88], [2.3, 10.27, 35.58], [3.35, 2.53, 35.59], [3.39, 2.78, 32.28], [2.29, 10.47, 31.46], [8.69, 8.09, 48.73], [9.75, 0.4, 48.85], [9.76, 0.41, 45.53], [8.68, 8.09, 45.49], [8.68, 8.09, 42.2], [9.75, 0.41, 42.2], [9.75, 0.41, 38.88], [8.68, 8.09, 38.88], [8.67, 8.07, 35.51], [9.76, 0.39, 35.65], [9.73, 0.47, 32.52], [8.74, 8.37, 32.14]], "largest_force_eV_per_A": 0.045}, "run_times": ["structure search with the learned potential PET-MAD and D3 (276 atoms): 640 s on 16 vCPUs (AMD EPYC).", "r²SCAN+rVV10 potentials and edges of a bulk crystal in our DFT code, 2 runs (2 to 36 atoms): 7 to 29 s each on 16 vCPUs (AMD EPYC, Intel Xeon).", "HSE06 band edges of a bulk crystal in our DFT code (36 atoms): 14 s on 60 vCPUs (AMD EPYC).", "HSE06 band edges of a bulk crystal in our DFT code (2 atoms): 7 s on 16 vCPUs (AMD EPYC).", "r²SCAN+rVV10 relaxation of a slab in our DFT code, 3 runs (60 to 276 atoms): 45 to 1,561 s each on 16 vCPUs (Intel Xeon).", "r²SCAN+rVV10 single point of a slab in our DFT code, 3 runs (60 to 276 atoms): 26 to 622 s each on 16 vCPUs (Intel Xeon)."]}